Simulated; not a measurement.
{"material": "Fm-3m Ca(110) on Pnma LaCrO₃(100)", "family": "metals on semiconductors and insulators", "design": {"substrate": "LaCrO3", "film": "Ca", "fit": 1}, "method": "One abrupt interface between two stoichiometric slabs in vacuum, at 0 K, with the film strained to the substrate. Indices are on the axes of each space group's standard setting. Each crystal was relaxed beforehand in r²SCAN+rVV10 in VASP. The learned potential PET-MAD ranked its faces and endings, and with D3 chose the arrangement, and but for magnetic metals and some other magnets set the film's thinning and inner displacements and each slab's far face, which DFT holds as they are. r²SCAN+rVV10 in our DFT code (PAW, 480 eV, dipole correction) relaxed up to 6 Å on each side of the interface, and the same atoms of each slab alone, for up to three pairs of endings. The values are those of the pair with the highest work of separation less the cost of its two cuts, which is the potential's less what the bare slabs gain in DFT. Band edges are those of the unstrained bulk crystals in HSE06, plus any spin–orbit shift from r²SCAN in VASP, lined up by the atoms' potentials in each slab's middle, and followed to the interface along any field there.", "check_against_measurements": {"summary": "The barriers were compared with published measurements on 249 pairs, whatever face was measured and with a pair's two barriers related by its measured gap, and were 0.45 eV off for electrons and 0.53 for holes (root mean square), with the largest misses on wide gaps. Their differences between two substrates under one metal beat predicting none, though for electrons only narrowly without the gaps of over 5 eV, but those between two metals on one substrate didn't: they were 0.44 eV off against 0.38, though 70% of those measured at 0.2 eV or more had the right sign. The works were compared with those of 62 pairs, mostly from liquid drops on ceramics or glass and then raised by 28% (the median by which the solid metals' calculated surface energies exceed their liquids' measured surface tensions), and were 0.76 J/m² too high on average, most of all on nitrides, SiC and diamond, and their differences were worse than predicting none (1.04 against 0.54 J/m²). The dipole is unchecked. Where two metals' barriers were calculated to differ by 0.65 eV or more, the measured difference was typically a third of that, so a ranking of metals is the calculation's, and may not hold in real contacts. The 25 electron barriers that were calculated at 0.6 eV or less, with 1.5 eV or more for holes, were 0.5 eV too low on average. About a fifth of the library was added after this comparison: most of its magnets, ordered alloys and semimetals, every crystal of over 24 atoms, and those with Pr, Nd or a noble gas. Eleven electron barriers with those metals, seven of them Cr's, were then 0.77 eV off, or 0.43 without Cr on BN, which was 2.2 eV too low. Three more were stopped unfinished.", "properties": {"electron barrier": {"bar": "missed, with an error in a change of substrate of 0.63 eV, against a bar of 0.40 and 1.31 for predicting no change", "least_change_taken_as_resolved": "0.65 eV"}, "hole barrier": {"bar": "missed, with an error in a change of substrate of 0.80 eV, against a bar of 0.40 and 1.71 for predicting no change", "least_change_taken_as_resolved": "0.8 eV"}}, "failed": {"a barrier's change between two metals on one substrate": "an error of 0.44 eV, against a bar of 0.40 and 0.38 for predicting no change", "work of separation": "an error in a change of 1.04 J/m², against a bar of 0.45 and 0.54 for predicting no change"}}, "known_limit": "Against measurements of liquid metals on crystals with a gap, this method's works of separation did worse than predicting no change. They are those of ideal, clean faces, and can be many times the measured ones, above all on diamond, SiC and nitrides.", "warnings": ["HSE06 can miss a magnet's gap by over 1 eV. It makes those of iron(III)'s and chromium(III)'s oxides too wide, and those of manganese(II)'s compounds too narrow.", "Nothing tests how far the two crystals would react in time, or whether this interface could be grown. Other faces, endings or oxygen contents can give very different values."], "caution": "Some of these results are doubtful; see the notes after them.", "substrate": {"formula": "LaCrO3", "space_group": "Pnma", "lattice_lengths_A": [5.47, 7.74, 5.513], "face": "(100)", "cells_in_the_ending": 1, "outer_planes_before_relaxing": "O₂, La₂Cr₂O₂ at 1.2 Å, O₄ at 2.6 Å (the cut goes through a plane of O₄, and leaves it partly filled, with O₂)", "on_the_relaxed_bare_face": "each element's outermost atom lies at a depth of 0.0 Å for O, 0.9 Å for La and 1.0 Å for Cr", "space_group_note": "The group is that without the spins. The cell was relaxed in a magnetic order of lower symmetry.", "hse06_gap_eV": 4.41, "r2scan_rvv10_gap_without_spin_orbit_coupling_eV": 2.45, "spin_orbit_coupling_included": false, "bare_ionisation_energy_eV": 6.35, "bare_electron_affinity_eV": 1.94}, "film": {"formula": "Ca", "space_group": "Fm-3m", "lattice_lengths_A": [5.555, 5.555, 5.555], "face": "(110)", "cells_in_the_ending": 1, "outer_planes_before_relaxing": "Ca, Ca at 2.0 Å", "note": "The lattice lengths are the unstrained crystal's, and the bare levels the strained film's.", "bare_work_function_eV": 2.94}, "fit": "2 cells of Ca(110) on 1 of LaCrO₃(100), with [001] along [001], in 42.7 Å² and 82 atoms; the film is strained by −0.8% and −1.5% in the plane and +0.5% along its normal", "values": {"electron_barrier_eV": 1.15, "hole_barrier_eV": 3.26, "work_of_separation_J_per_m2": 2.37, "shortest_distance_across_A": 2.29, "interface_dipole_eV": -0.15}, "standard_errors": {"work_of_separation_J_per_m2": 0.02, "electron_barrier_eV": 0.04, "hole_barrier_eV": 0.04, "interface_dipole_eV": 0.09}, "definitions": {"electron_barrier_eV": "The substrate's conduction edge less the Fermi level.", "hole_barrier_eV": "The Fermi level less the substrate's valence edge.", "work_of_separation_J_per_m2": "The energy to part the interface into two relaxed slabs, with the film still strained.", "shortest_distance_across_A": "The shortest distance between an atom of the substrate and one of the film.", "interface_dipole_eV": "How far joining raises the film's levels against the substrate's, from where a common vacuum level puts them.", "standard_errors": "Rough allowances for tied endings, a field in a slab, charge in r²SCAN's bands or a semimetal's gap on the k-mesh. They aren't statistical, and leave out the method's own error."}, "search": ["the learned potential PET-MAD, with D3's dispersion, relaxed 32 placings of 2 pairs of endings, and has a work of separation of 1.99 J/m² for this one", "LaCrO₃ ends, before relaxing and in one cell of its face, in O₂, La₂Cr₂O₂ at 1.2 Å, O₄ at 2.6 Å (the cut goes through a plane of O₄, and leaves it partly filled, with O₂)", "the potential has no spin, and was given Ga in place of Cr"], "other_endings": ["in the same DFT with LaCrO₃ ending in O₂, La₂Cr₂O₂ at 1.5 Å, O₄ at 2.9 Å (the cut goes through a plane of O₄, and leaves it partly filled, with O₂), which ranks 0.06 J/m² behind: electron barrier 1.22 eV, hole barrier 3.19 eV, dipole −0.33 eV and work of separation 2.33 J/m², with a bare ionisation energy of 6.46 eV for LaCrO₃ and Ca–O nearest across (its joined cell's furthest atom, of Ca, moved 0.44 Å)", "another pair of endings ties with the first, in this ranking or in the potential's alone, so its values could have come first"], "bonding": "shortest distance across 2.29 Å (Ca–O, the film's atom first); contacts within 1.17 times their covalent radii and 0.7 Å of both atoms' shortest: Ca–O 18.7 per nm² at 2.29–2.55 Å, Ca–Cr 9.4 per nm² at 2.93–2.94 Å", "magnetism": ["bulk LaCrO₃ is antiferromagnetic, with 2.7 µB on Cr, which came lowest from 4 collinear starts in VASP's r²SCAN before it was relaxed, by 28 meV for each magnetic atom; longer and non-collinear orders weren't tried, and the real crystal's may differ", "in our DFT code's spheres, which differ from VASP's, its magnetic atoms nearest the interface have 2.6 µB on Cr, against 2.2 µB on Cr at the bare face; inside the slab they have 2.3 µB on Cr", "LaCrO₃'s cells are counted as magnetic ones, and its slab's moments needn't cancel", "LaCrO₃'s edges leave out spin–orbit coupling", "with spins started as in the bulk, the joined cell has 0.9 µB, and its parts 0.0"], "moments_of_the_structures_atoms_bohr_magnetons": [-0.04, 0.04, -0.0, 0.0, 2.25, -2.24, 0.0, -0.0, -0.01, 0.0, 0.0, -0.0, 0.0, 0.0, -2.29, 2.29, -0.0, 0.0, 0.0, -0.0, -0.01, 0.01, -0.0, -0.0, 2.32, -2.32, 0.0, -0.0, -0.0, 0.0, 0.0, -0.0, 0.0, 0.0, -2.32, 2.32, 0.0, -0.0, 0.0, -0.0, -0.0, 0.0, 0.0, -0.0, 2.31, -2.32, -0.0, 0.0, 0.0, -0.0, 0.0, -0.0, 0.0, 0.0, -2.27, 2.27, 0.0, 0.0, -0.02, 0.01, -0.0, -0.0, 0.02, -0.0, 2.58, -2.59, 0.0, 0.02, 0.01, 0.02, 0.0, -0.01, 0.0, 0.03, 0.04, 0.03, -0.0, -0.01, 0.0, 0.01, 0.03, 0.02], "structure": {"cell_A": [[5.513, 0.0, 0.0], [0.0, 7.74, 0.0], [0.0, 0.0, 43.2]], "symbols": "O O La O Cr Cr O La O O O O La O Cr Cr O La O O O O La O Cr Cr O La O O O O La O Cr Cr O La O O O O La O Cr Cr O La O O O O La O Cr Cr O La O O O O La O Cr Cr O La O O Ca Ca Ca Ca Ca Ca Ca Ca Ca Ca Ca Ca", "substrate_atoms": 70, "positions_from_the_learned_potential_A": [[3.78, 0.08, 7.07], [3.78, 3.79, 7.07], [2.92, 5.81, 7.92], [0.41, 1.94, 7.9], [5.37, 3.8, 8.1], [5.37, 0.08, 8.1], [5.37, 5.8, 8.09], [2.81, 1.94, 8.13], [1.53, 7.53, 9.18], [1.53, 4.08, 9.18], [4.35, 0.26, 9.7], [4.34, 3.6, 9.7], [0.09, 5.8, 10.63], [2.4, 1.93, 10.79], [2.76, 3.86, 10.79], [2.76, 0.01, 10.79], [3.11, 5.8, 10.77], [0.0, 1.93, 10.98], [1.26, 7.45, 12.04], [1.26, 4.16, 12.04], [4.0, 0.29, 12.33], [4.0, 3.58, 12.33], [2.73, 5.8, 13.45], [0.38, 1.94, 13.52], [0.0, 3.87, 13.56], [0.0, 0.0, 13.56], [5.13, 5.8, 13.61], [2.78, 1.94, 13.67], [1.51, 7.45, 14.8], [1.51, 4.16, 14.8], [4.27, 0.29, 15.06], [4.27, 3.58, 15.06], [0.03, 5.8, 16.19], [2.37, 1.94, 16.26], [2.76, 3.87, 16.3], [2.76, 0.0, 16.3], [3.14, 5.8, 16.34], [5.49, 1.94, 16.41], [1.25, 7.45, 17.53], [1.25, 4.16, 17.53], [4.0, 0.29, 17.8], [4.0, 3.58, 17.8], [2.73, 5.8, 18.92], [0.38, 1.94, 18.99], [0.0, 3.87, 19.03], [0.0, 0.0, 19.03], [5.13, 5.8, 19.08], [2.78, 1.94, 19.14], [1.49, 7.46, 20.29], [1.49, 4.14, 20.29], [4.28, 0.28, 20.56], [4.27, 3.58, 20.56], [0.04, 5.81, 21.76], [2.46, 1.94, 21.79], [2.76, 3.89, 21.73], [2.76, 7.72, 21.73], [3.14, 5.81, 21.81], [5.48, 1.94, 21.94], [1.37, 7.55, 23.06], [1.37, 4.06, 23.07], [4.04, 0.18, 23.3], [4.04, 3.69, 23.29], [2.59, 5.82, 24.27], [0.3, 1.93, 24.49], [5.17, 3.86, 24.86], [5.16, 0.01, 24.87], [0.03, 5.81, 24.56], [2.63, 1.95, 24.31], [1.77, 7.7, 26.13], [1.78, 3.92, 26.12], [3.11, 0.54, 36.13], [0.35, 6.35, 34.22], [3.11, 0.55, 32.28], [0.36, 6.32, 30.4], [3.22, 0.06, 27.81], [0.56, 5.79, 26.79], [3.11, 4.41, 36.13], [0.35, 2.48, 34.22], [3.11, 4.42, 32.28], [0.36, 2.45, 30.39], [3.22, 3.91, 27.81], [0.58, 1.92, 26.79]], "relaxed_positions_A": [[3.78, 0.08, 7.07], [3.78, 3.79, 7.07], [2.92, 5.81, 7.92], [0.41, 1.94, 7.9], [5.37, 3.8, 8.1], [5.37, 0.08, 8.1], [5.37, 5.8, 8.09], [2.81, 1.94, 8.13], [1.53, 7.53, 9.18], [1.53, 4.08, 9.18], [4.35, 0.26, 9.7], [4.34, 3.6, 9.7], [0.09, 5.8, 10.63], [2.4, 1.93, 10.79], [2.76, 3.86, 10.79], [2.76, 0.01, 10.79], [3.11, 5.8, 10.77], [0.0, 1.93, 10.98], [1.26, 7.45, 12.04], [1.26, 4.16, 12.04], [4.0, 0.29, 12.33], [4.0, 3.58, 12.33], [2.73, 5.8, 13.45], [0.38, 1.94, 13.52], [0.0, 3.87, 13.56], [0.0, 0.0, 13.56], [5.13, 5.8, 13.61], [2.78, 1.94, 13.67], [1.51, 7.45, 14.8], [1.51, 4.16, 14.8], [4.27, 0.29, 15.06], [4.27, 3.58, 15.06], [0.03, 5.8, 16.19], [2.37, 1.94, 16.26], [2.76, 3.87, 16.3], [2.76, 0.0, 16.3], [3.14, 5.8, 16.34], [5.49, 1.94, 16.41], [1.25, 7.45, 17.53], [1.25, 4.16, 17.53], [4.0, 0.29, 17.8], [4.0, 3.58, 17.8], [2.73, 5.8, 18.92], [0.38, 1.94, 18.99], [0.0, 3.87, 19.03], [0.0, 0.0, 19.03], [5.13, 5.8, 19.08], [2.78, 1.94, 19.14], [1.52, 7.47, 20.25], [1.51, 4.14, 20.26], [4.29, 0.28, 20.55], [4.28, 3.58, 20.54], [0.02, 5.8, 21.67], [2.39, 1.94, 21.76], [2.75, 3.88, 21.76], [2.74, 7.73, 21.76], [3.13, 5.81, 21.79], [5.47, 1.93, 21.88], [1.25, 7.47, 22.98], [1.29, 4.14, 23.01], [3.92, 0.24, 23.32], [3.96, 3.63, 23.28], [2.67, 5.82, 24.36], [0.22, 1.94, 24.47], [5.42, 3.88, 24.56], [5.43, -0.01, 24.56], [-0.4, 5.81, 24.53], [2.67, 1.97, 24.45], [1.39, 7.61, 25.94], [1.4, 4.0, 25.95], [2.52, -0.01, 36.13], [-0.24, 5.8, 34.22], [2.52, -0.0, 32.28], [-0.21, 5.8, 30.37], [2.66, -0.01, 27.96], [0.1, 5.8, 26.77], [2.52, 3.86, 36.13], [-0.24, 1.93, 34.22], [2.52, 3.87, 32.28], [-0.2, 1.94, 30.37], [2.68, 3.87, 27.89], [0.14, 1.94, 26.76]], "largest_force_eV_per_A": 0.043}, "notes_on_the_results": {"warnings": ["The slab of LaCrO₃ carries a field, by which its levels are put 0.18 eV lower at the interface than in its middle. The values are less sure for that.", "LaCrO₃'s bare levels, and so the dipole, are those of its partly filled plane, and may be far from a real surface's. So may the line-up, where the crystals hardly bond."]}, "run_times": ["structure search with the learned potential PET-MAD and D3 (82 atoms): 303 s on 16 vCPUs (AMD EPYC).", "r²SCAN+rVV10 potentials and edges of a bulk crystal in our DFT code (20 atoms): 41 s on 16 vCPUs (Intel Xeon).", "HSE06 band edges of a bulk crystal in our DFT code (20 atoms): 23 s on 16 vCPUs (AMD EPYC).", "r²SCAN+rVV10 relaxation of a slab in our DFT code, 4 runs (70 to 82 atoms): 274 to 3,431 s each on 16 vCPUs (AMD EPYC).", "r²SCAN+rVV10 single point of a slab in our DFT code, 4 runs (70 to 82 atoms): 130 to 1,339 s each on 16 vCPUs (AMD EPYC, Intel Xeon).", "r²SCAN+rVV10 relaxation of a slab in our DFT code (12 atoms): 28 s on 16 vCPUs (AMD EPYC).", "r²SCAN+rVV10 single point of a slab in our DFT code (12 atoms): 29 s on 16 vCPUs (Intel Xeon)."]}